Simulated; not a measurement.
{"material": "Pa-3 PdAs₂(100) on I-42m Cu₂WS₄(001)", "family": "metals on semiconductors and insulators", "design": {"substrate": "Cu2WS4", "film": "PdAs2", "fit": 1}, "method": "One abrupt interface between two stoichiometric slabs in vacuum, at 0 K, with the film strained to the substrate. Indices are on the axes of each space group's standard setting. Each crystal was relaxed beforehand in r²SCAN+rVV10 in VASP. The learned potential PET-MAD ranked its faces and endings, and with D3 chose the arrangement, and but for magnetic metals and some other magnets set the film's thinning and inner displacements and each slab's far face, which DFT holds as they are. r²SCAN+rVV10 in our DFT code (PAW, 480 eV, dipole correction) relaxed up to 6 Å on each side of the interface, and the same atoms of each slab alone, for up to three pairs of endings. The values are those of the pair with the highest work of separation less the cost of its two cuts, which is the potential's less what the bare slabs gain in DFT. Band edges are those of the unstrained bulk crystals in HSE06, plus any spin–orbit shift from r²SCAN in VASP, lined up by the atoms' potentials in each slab's middle, and followed to the interface along any field there.", "check_against_measurements": {"summary": "The barriers were compared with published measurements on 249 pairs, whatever face was measured and with a pair's two barriers related by its measured gap, and were 0.45 eV off for electrons and 0.53 for holes (root mean square), with the largest misses on wide gaps. Their differences between two substrates under one metal beat predicting none, though for electrons only narrowly without the gaps of over 5 eV, but those between two metals on one substrate didn't: they were 0.44 eV off against 0.38, though 70% of those measured at 0.2 eV or more had the right sign. The works were compared with those of 62 pairs, mostly from liquid drops on ceramics or glass and then raised by 28% (the median by which the solid metals' calculated surface energies exceed their liquids' measured surface tensions), and were 0.76 J/m² too high on average, most of all on nitrides, SiC and diamond, and their differences were worse than predicting none (1.04 against 0.54 J/m²). The dipole is unchecked. Where two metals' barriers were calculated to differ by 0.65 eV or more, the measured difference was typically a third of that, so a ranking of metals is the calculation's, and may not hold in real contacts. The 25 electron barriers that were calculated at 0.6 eV or less, with 1.5 eV or more for holes, were 0.5 eV too low on average. About a fifth of the library was added after this comparison: most of its magnets, ordered alloys and semimetals, every crystal of over 24 atoms, and those with Pr, Nd or a noble gas. Eleven electron barriers with those metals, seven of them Cr's, were then 0.77 eV off, or 0.43 without Cr on BN, which was 2.2 eV too low. Three more were stopped unfinished.", "properties": {"electron barrier": {"bar": "missed, with an error in a change of substrate of 0.63 eV, against a bar of 0.40 and 1.31 for predicting no change", "least_change_taken_as_resolved": "0.65 eV"}, "hole barrier": {"bar": "missed, with an error in a change of substrate of 0.80 eV, against a bar of 0.40 and 1.71 for predicting no change", "least_change_taken_as_resolved": "0.8 eV"}}, "failed": {"a barrier's change between two metals on one substrate": "an error of 0.44 eV, against a bar of 0.40 and 0.38 for predicting no change", "work of separation": "an error in a change of 1.04 J/m², against a bar of 0.45 and 0.54 for predicting no change"}}, "known_limit": "Against measurements of liquid metals on crystals with a gap, this method's works of separation did worse than predicting no change. They are those of ideal, clean faces, and can be many times the measured ones, above all on diamond, SiC and nitrides. Our DFT code often warns that a k-mesh, which is shifted off Γ, lacks the crystal's symmetry. For 107 bulk crystals with that warning, the HSE06 gaps were within 0.1 eV of VASP's. Its effect on the slabs is untested.", "warnings": ["Nothing tests how far the two crystals would react in time, or whether this interface could be grown. Other faces, endings or oxygen contents can give very different values."], "substrate": {"formula": "Cu2WS4", "space_group": "I-42m", "lattice_lengths_A": [5.397, 5.397, 10.104], "face": "(001)", "cells_in_the_ending": 1, "outer_planes_before_relaxing": "S₂, Cu₂W at 1.3 Å, S₂ at 2.6 Å", "on_the_relaxed_bare_face": "each element's outermost atom lies at a depth of 0.0 Å for S, 1.3 Å for W and 1.3 Å for Cu", "hse06_gap_eV": 2.3, "r2scan_rvv10_gap_without_spin_orbit_coupling_eV": 1.61, "spin_orbit_coupling_included": true, "bare_ionisation_energy_eV": 6.32, "bare_electron_affinity_eV": 4.02}, "film": {"formula": "PdAs2", "space_group": "Pa-3", "lattice_lengths_A": [6.01, 6.01, 6.01], "face": "(100)", "cells_in_the_ending": 1, "outer_planes_before_relaxing": "As₂, Pd₂ at 0.7 Å, As₂ at 1.4 Å", "on_the_relaxed_bare_face": "each element's outermost atom lies at a depth of 0.0 Å for As and 0.8 Å for Pd", "note": "The lattice lengths are the unstrained crystal's, and the bare levels the strained film's.", "bare_work_function_eV": 5.13}, "fit": "4 cells of PdAs₂(100) on 5 of Cu₂WS₄(001), with [001] along [120], in 145.7 Å² and 236 atoms; the film is strained by +0.4% and +0.4% in the plane and −0.1% along its normal", "values": {"electron_barrier_eV": 0.87, "hole_barrier_eV": 1.43, "work_of_separation_J_per_m2": 0.32, "shortest_distance_across_A": 2.72, "interface_dipole_eV": 0.24}, "standard_errors": {}, "definitions": {"electron_barrier_eV": "The substrate's conduction edge less the Fermi level.", "hole_barrier_eV": "The Fermi level less the substrate's valence edge.", "work_of_separation_J_per_m2": "The energy to part the interface into two relaxed slabs, with the film still strained.", "shortest_distance_across_A": "The shortest distance between an atom of the substrate and one of the film.", "interface_dipole_eV": "How far joining raises the film's levels against the substrate's, from where a common vacuum level puts them."}, "search": ["the learned potential PET-MAD, with D3's dispersion, relaxed 32 placings, and has a work of separation of 0.53 J/m² for this one", "Cu₂WS₄ ends, before relaxing and in one cell of its face, in S₂, Cu₂W at 1.3 Å, S₂ at 2.6 Å", "PdAs₂ ends, before relaxing and in one cell of its face, in As₂, Pd₂ at 0.7 Å, As₂ at 1.4 Å"], "other_endings": [], "bonding": "shortest distance across 2.72 Å (As–S, the film's atom first); contacts within 1.17 times their covalent radii and 0.7 Å of both atoms' shortest: none", "structure": {"cell_A": [[5.397, 10.795, 0.0], [-10.795, 5.397, 0.0], [0.0, 0.0, 44.8]], "symbols": "S S Cu Cu W S S S S Cu Cu W S S S S Cu Cu W S S S S Cu Cu W S S S S Cu Cu W S S S S Cu Cu W S S S S Cu Cu W S S S S Cu Cu W S S S S Cu Cu W S S S S Cu Cu W S S S S Cu Cu W S S S S Cu Cu W S S S S Cu Cu W S S S S Cu Cu W S S S S Cu Cu W S S S S Cu Cu W S S S S Cu Cu W S S S S Cu Cu W S S S S Cu Cu W S S S S Cu Cu W S S As As Pd Pd As As As As Pd Pd As As As As Pd Pd As As As As Pd Pd As As As As Pd Pd As As As As Pd Pd As As As As Pd Pd As As As As Pd Pd As As As As Pd Pd As As As As Pd Pd As As As As Pd Pd As As As As Pd Pd As As As As Pd Pd As As As As Pd Pd As As As As Pd Pd As As As As Pd Pd As As", "substrate_atoms": 140, "positions_from_the_learned_potential_A": [[-1.41, 9.38, 7.28], [-3.99, 6.81, 7.28], [-5.4, 8.09, 8.58], [-2.7, 5.4, 8.57], [-2.7, 8.1, 8.56], [-3.99, 9.38, 9.86], [-1.42, 6.81, 9.86], [-4.11, 6.69, 12.39], [-1.29, 9.51, 12.39], [-2.7, 5.4, 13.68], [-5.4, 8.1, 13.68], [-5.4, 5.4, 13.68], [-1.29, 6.69, 14.97], [-4.11, 9.51, 14.97], [-1.41, 9.38, 17.45], [-3.99, 6.81, 17.45], [-5.4, 8.1, 18.73], [-2.7, 5.4, 18.73], [-2.7, 8.1, 18.73], [-3.99, 9.38, 20.02], [-1.41, 6.81, 20.02], [-4.08, 6.78, 22.61], [-1.34, 9.54, 22.59], [-2.69, 5.38, 23.79], [-5.38, 8.12, 23.97], [-5.37, 5.41, 23.8], [-1.35, 6.74, 25.05], [-4.18, 9.69, 25.26], [-6.81, 3.99, 7.28], [-3.99, 12.2, 7.28], [-5.4, 13.49, 8.58], [-2.7, 10.8, 8.57], [-2.7, 13.49, 8.56], [-3.99, 14.78, 9.86], [-1.42, 12.2, 9.86], [-4.11, 12.08, 12.39], [-6.69, 4.11, 12.39], [-2.7, 10.79, 13.68], [-5.4, 13.49, 13.68], [-5.4, 10.79, 13.68], [-1.29, 12.08, 14.97], [-4.11, 14.9, 14.97], [-6.81, 3.99, 17.45], [-3.99, 12.21, 17.45], [-5.4, 13.49, 18.73], [-2.7, 10.79, 18.73], [-2.7, 13.49, 18.73], [-3.99, 14.78, 20.02], [-1.41, 12.21, 20.02], [-4.13, 12.02, 22.46], [-6.63, 4.16, 22.45], [-2.72, 10.86, 23.89], [-5.42, 13.5, 23.63], [-5.44, 10.82, 23.79], [-1.29, 12.17, 25.15], [-3.98, 14.71, 24.91], [-6.81, 9.38, 7.28], [-9.39, 6.81, 7.28], [0.0, 2.69, 8.58], [-8.1, 5.4, 8.57], [-8.1, 8.1, 8.56], [1.41, 3.98, 9.86], [-6.81, 6.81, 9.86], [-9.51, 6.69, 12.39], [-6.69, 9.51, 12.39], [-8.1, 5.4, 13.68], [-0.0, 2.7, 13.68], [0.0, 0.0, 13.68], [-6.69, 6.69, 14.97], [1.29, 4.11, 14.97], [-6.81, 9.38, 17.45], [-9.38, 6.81, 17.45], [-0.0, 2.7, 18.73], [-8.1, 5.4, 18.73], [-8.1, 8.1, 18.73], [1.41, 3.99, 20.02], [-6.81, 6.81, 20.02], [-9.47, 6.74, 22.58], [-6.7, 9.43, 22.61], [-8.05, 5.4, 23.76], [0.02, 2.7, 23.91], [-10.75, 5.39, 23.81], [-6.66, 6.58, 25.18], [1.26, 4.19, 25.2], [3.99, 9.38, 7.28], [1.41, 6.81, 7.28], [0.0, 8.09, 8.58], [2.7, 5.4, 8.57], [2.7, 8.1, 8.56], [1.41, 9.38, 9.86], [-6.81, 12.2, 9.86], [1.29, 6.69, 12.39], [4.11, 9.51, 12.39], [2.7, 5.4, 13.68], [-0.0, 8.1, 13.68], [-0.0, 5.4, 13.68], [-6.69, 12.08, 14.97], [1.29, 9.51, 14.97], [3.99, 9.38, 17.45], [1.41, 6.81, 17.45], [0.0, 8.1, 18.73], [2.7, 5.4, 18.73], [2.7, 8.1, 18.73], [1.41, 9.38, 20.02], [-6.81, 12.21, 20.02], [1.27, 6.66, 22.48], [4.15, 9.6, 22.44], [2.66, 5.36, 23.78], [0.03, 8.1, 23.75], [-0.01, 5.39, 23.8], [-6.83, 12.24, 24.95], [1.33, 9.48, 25.06], [-1.41, 3.99, 7.28], [1.41, 12.2, 7.28], [0.0, 13.49, 8.58], [2.7, 10.8, 8.57], [-2.7, 2.7, 8.56], [-3.99, 3.98, 9.86], [-1.42, 1.41, 9.86], [1.29, 12.08, 12.39], [-1.29, 4.11, 12.39], [2.7, 10.79, 13.68], [-5.4, 2.7, 13.68], [-0.0, 10.79, 13.68], [-1.29, 1.29, 14.97], [-4.11, 4.11, 14.97], [-1.41, 3.99, 17.45], [1.41, 12.21, 17.45], [0.0, 13.49, 18.73], [2.7, 10.79, 18.73], [-2.7, 2.7, 18.73], [-3.99, 3.99, 20.02], [-1.41, 1.41, 20.02], [1.25, 12.06, 22.51], [-1.28, 4.05, 22.56], [2.72, 10.81, 23.76], [-0.04, 13.5, 23.74], [-0.01, 10.81, 23.85], [-1.27, 1.23, 25.13], [-4.05, 4.02, 25.04], [-1.17, 3.02, 37.52], [4.18, 10.46, 37.52], [-4.97, 4.01, 36.79], [1.86, 10.72, 36.79], [-3.16, 2.34, 36.33], [-3.27, 5.77, 36.33], [-0.6, 4.32, 34.56], [-0.53, 0.91, 34.56], [-0.91, 12.01, 33.9], [-2.28, 2.57, 33.9], [1.46, 11.62, 33.22], [-4.01, 4.24, 33.22], [-1.32, 2.89, 31.59], [4.16, 10.27, 31.6], [-4.98, 3.91, 30.9], [1.79, 10.66, 30.93], [-3.24, 2.23, 30.27], [-3.3, 5.65, 30.31], [-0.55, 4.35, 28.52], [-0.47, 0.99, 28.55], [-0.86, 12.02, 27.91], [-2.25, 2.64, 28.04], [1.52, 11.76, 27.31], [-3.87, 4.37, 27.46], [1.53, 8.42, 37.52], [1.48, 5.07, 37.52], [-2.27, 9.41, 36.79], [-0.84, 5.32, 36.79], [-0.46, 7.73, 36.33], [-0.57, 11.16, 36.33], [2.1, 9.71, 34.56], [2.17, 6.3, 34.56], [-3.61, 6.61, 33.9], [0.42, 7.97, 33.9], [-1.24, 6.23, 33.22], [-1.31, 9.64, 33.22], [1.4, 8.28, 31.6], [1.47, 4.87, 31.58], [-2.27, 9.33, 30.93], [-0.91, 5.27, 30.9], [-0.53, 7.67, 30.3], [-0.6, 11.07, 30.2], [2.13, 9.8, 28.56], [2.2, 6.35, 28.49], [-3.59, 6.71, 28.06], [0.47, 8.08, 28.05], [-1.24, 6.47, 27.5], [-1.23, 9.67, 27.27], [-6.57, 5.72, 37.52], [-1.22, 13.16, 37.52], [0.42, 1.31, 36.79], [-3.54, 13.42, 36.79], [-8.56, 5.04, 36.33], [-8.67, 8.46, 36.33], [-5.99, 7.01, 34.56], [-5.92, 3.6, 34.56], [4.49, 9.31, 33.9], [-7.68, 5.27, 33.9], [-3.93, 14.32, 33.22], [-9.41, 6.94, 33.22], [-6.71, 5.59, 31.6], [-1.24, 12.96, 31.58], [0.42, 1.23, 30.92], [-3.6, 13.37, 30.88], [-8.62, 4.97, 30.27], [-8.7, 8.37, 30.21], [-5.98, 7.11, 28.56], [-5.93, 3.64, 28.51], [4.51, 9.41, 28.04], [-7.64, 5.39, 28.0], [-3.95, 14.58, 27.41], [-9.33, 7.01, 27.24], [-3.87, 11.12, 37.52], [-3.92, 7.76, 37.52], [3.12, 6.71, 36.79], [-6.24, 8.02, 36.79], [-5.86, 10.43, 36.33], [-5.97, 13.86, 36.33], [-3.29, 12.41, 34.56], [-3.23, 9.0, 34.56], [1.79, 3.91, 33.9], [-4.98, 10.67, 33.9], [-6.63, 8.93, 33.22], [-6.71, 12.34, 33.22], [-4.02, 11.0, 31.59], [-3.94, 7.58, 31.61], [3.13, 6.61, 30.89], [-6.31, 7.96, 30.92], [-5.92, 10.34, 30.24], [-5.99, 13.75, 30.29], [-3.25, 12.46, 28.47], [-3.17, 9.07, 28.58], [1.82, 3.95, 27.94], [-4.93, 10.71, 27.99], [-6.62, 9.05, 27.29], [-6.54, 12.45, 27.41]], "relaxed_positions_A": [[-1.41, 9.38, 7.28], [-3.99, 6.81, 7.28], [-5.4, 8.09, 8.58], [-2.7, 5.4, 8.57], [-2.7, 8.1, 8.56], [-3.99, 9.38, 9.86], [-1.42, 6.81, 9.86], [-4.11, 6.69, 12.39], [-1.29, 9.51, 12.39], [-2.7, 5.4, 13.68], [-5.4, 8.1, 13.68], [-5.4, 5.4, 13.68], [-1.29, 6.69, 14.97], [-4.11, 9.51, 14.97], [-1.41, 9.38, 17.45], [-3.99, 6.81, 17.45], [-5.4, 8.1, 18.73], [-2.7, 5.4, 18.73], [-2.7, 8.1, 18.73], [-3.99, 9.38, 20.02], [-1.41, 6.81, 20.02], [-4.08, 6.79, 22.51], [-1.33, 9.52, 22.48], [-2.7, 5.39, 23.68], [-5.36, 8.11, 23.96], [-5.37, 5.4, 23.68], [-1.32, 6.72, 24.96], [-4.15, 9.68, 25.16], [-6.81, 3.99, 7.28], [-3.99, 12.2, 7.28], [-5.4, 13.49, 8.58], [-2.7, 10.8, 8.57], [-2.7, 13.49, 8.56], [-3.99, 14.78, 9.86], [-1.42, 12.2, 9.86], [-4.11, 12.08, 12.39], [-6.69, 4.11, 12.39], [-2.7, 10.79, 13.68], [-5.4, 13.49, 13.68], [-5.4, 10.79, 13.68], [-1.29, 12.08, 14.97], [-4.11, 14.9, 14.97], [-6.81, 3.99, 17.45], [-3.99, 12.21, 17.45], [-5.4, 13.49, 18.73], [-2.7, 10.79, 18.73], [-2.7, 13.49, 18.73], [-3.99, 14.78, 20.02], [-1.41, 12.21, 20.02], [-4.12, 12.04, 22.36], [-6.7, 4.18, 22.37], [-2.72, 10.84, 23.78], [-5.43, 13.5, 23.54], [-5.43, 10.8, 23.69], [-1.29, 12.18, 24.97], [-4.08, 14.8, 24.87], [-6.81, 9.38, 7.28], [-9.39, 6.81, 7.28], [0.0, 2.69, 8.58], [-8.1, 5.4, 8.57], [-8.1, 8.1, 8.56], [1.41, 3.98, 9.86], [-6.81, 6.81, 9.86], [-9.51, 6.69, 12.39], [-6.69, 9.51, 12.39], [-8.1, 5.4, 13.68], [0.0, 2.7, 13.68], [0.0, 0.0, 13.68], [-6.69, 6.69, 14.97], [1.29, 4.11, 14.97], [-6.81, 9.38, 17.45], [-9.38, 6.81, 17.45], [0.0, 2.7, 18.73], [-8.1, 5.4, 18.73], [-8.1, 8.1, 18.73], [1.41, 3.99, 20.02], [-6.81, 6.81, 20.02], [-9.45, 6.78, 22.54], [-6.7, 9.38, 22.54], [-8.06, 5.42, 23.77], [0.02, 2.73, 23.89], [-10.77, 5.41, 23.7], [-6.59, 6.56, 25.16], [1.24, 4.25, 25.13], [3.99, 9.38, 7.28], [1.41, 6.81, 7.28], [0.0, 8.09, 8.58], [2.7, 5.4, 8.57], [2.7, 8.1, 8.56], [1.41, 9.38, 9.86], [-6.81, 12.2, 9.86], [1.29, 6.69, 12.39], [4.11, 9.51, 12.39], [2.7, 5.4, 13.68], [0.0, 8.1, 13.68], [0.0, 5.4, 13.68], [-6.69, 12.08, 14.97], [1.29, 9.51, 14.97], [3.99, 9.38, 17.45], [1.41, 6.81, 17.45], [0.0, 8.1, 18.73], [2.7, 5.4, 18.73], [2.7, 8.1, 18.73], [1.41, 9.38, 20.02], [-6.81, 12.21, 20.02], [1.29, 6.7, 22.41], [4.11, 9.61, 22.35], [2.66, 5.36, 23.7], [0.02, 8.13, 23.71], [-0.02, 5.43, 23.68], [-6.76, 12.17, 24.88], [1.29, 9.56, 25.01], [-1.41, 3.99, 7.28], [1.41, 12.2, 7.28], [0.0, 13.49, 8.58], [2.7, 10.8, 8.57], [-2.7, 2.7, 8.56], [-3.99, 3.98, 9.86], [-1.42, 1.41, 9.86], [1.29, 12.08, 12.39], [-1.29, 4.11, 12.39], [2.7, 10.79, 13.68], [-5.4, 2.7, 13.68], [0.0, 10.79, 13.68], [-1.29, 1.29, 14.97], [-4.11, 4.11, 14.97], [-1.41, 3.99, 17.45], [1.41, 12.21, 17.45], [0.0, 13.49, 18.73], [2.7, 10.79, 18.73], [-2.7, 2.7, 18.73], [-3.99, 3.99, 20.02], [-1.41, 1.41, 20.02], [1.29, 12.08, 22.38], [-1.28, 4.04, 22.47], [2.71, 10.85, 23.71], [-0.03, 13.51, 23.58], [-0.01, 10.83, 23.7], [-1.26, 1.23, 25.09], [-4.07, 4.03, 24.91], [-1.22, 2.92, 37.65], [4.14, 10.36, 37.65], [-5.02, 3.91, 36.91], [1.81, 10.62, 36.91], [-3.21, 2.24, 36.45], [-3.31, 5.66, 36.45], [-0.64, 4.21, 34.69], [-0.57, 0.81, 34.69], [-0.95, 11.91, 34.02], [-2.32, 2.47, 34.02], [1.42, 11.52, 33.35], [-4.05, 4.14, 33.35], [-1.37, 2.79, 31.71], [4.13, 10.15, 31.7], [-5.02, 3.83, 31.04], [1.77, 10.57, 31.04], [-3.28, 2.14, 30.36], [-3.33, 5.52, 30.37], [-0.53, 4.41, 28.66], [-0.4, 1.05, 28.67], [-0.83, 12.11, 28.18], [-2.2, 2.7, 28.19], [1.51, 11.9, 27.47], [-3.8, 4.47, 27.62], [1.48, 8.32, 37.65], [1.44, 4.97, 37.65], [-2.32, 9.31, 36.91], [-0.89, 5.22, 36.91], [-0.51, 7.63, 36.45], [-0.61, 11.06, 36.45], [2.06, 9.61, 34.69], [2.13, 6.2, 34.69], [-3.65, 6.51, 34.02], [0.38, 7.87, 34.02], [-1.28, 6.13, 33.35], [-1.35, 9.54, 33.35], [1.34, 8.19, 31.71], [1.43, 4.76, 31.71], [-2.33, 9.24, 31.05], [-0.94, 5.16, 31.05], [-0.59, 7.55, 30.4], [-0.64, 10.96, 30.36], [2.16, 9.89, 28.66], [2.25, 6.4, 28.66], [-3.55, 6.8, 28.2], [0.53, 8.13, 28.23], [-1.18, 6.53, 27.67], [-1.12, 9.79, 27.47], [-6.61, 5.62, 37.65], [-1.26, 13.06, 37.65], [0.38, 1.21, 36.91], [-3.58, 13.31, 36.91], [-8.6, 4.93, 36.45], [-8.71, 8.36, 36.45], [-6.04, 6.91, 34.69], [-5.97, 3.5, 34.69], [4.45, 9.21, 34.02], [-7.72, 5.17, 34.02], [-3.98, 14.22, 33.35], [-9.45, 6.84, 33.35], [-6.77, 5.49, 31.7], [-1.26, 12.86, 31.71], [0.37, 1.15, 31.05], [-3.63, 13.26, 31.05], [-8.7, 4.85, 30.37], [-8.73, 8.26, 30.34], [-5.94, 7.2, 28.67], [-5.85, 3.71, 28.65], [4.55, 9.5, 28.22], [-7.56, 5.45, 28.2], [-3.88, 14.65, 27.7], [-9.22, 7.1, 27.41], [-3.91, 11.01, 37.65], [-3.96, 7.66, 37.65], [3.08, 6.61, 36.91], [-6.28, 7.92, 36.91], [-5.9, 10.33, 36.45], [-6.01, 13.76, 36.45], [-3.34, 12.31, 34.69], [-3.27, 8.9, 34.69], [1.75, 3.81, 34.02], [-5.02, 10.57, 34.02], [-6.68, 8.83, 33.35], [-6.75, 12.23, 33.35], [-4.07, 10.88, 31.71], [-3.97, 7.46, 31.7], [3.07, 6.53, 31.04], [-6.33, 7.87, 31.04], [-5.97, 10.24, 30.35], [-6.03, 13.62, 30.37], [-3.22, 12.5, 28.67], [-3.12, 9.13, 28.68], [1.86, 4.02, 28.16], [-4.9, 10.79, 28.19], [-6.6, 9.19, 27.46], [-6.47, 12.56, 27.62]], "largest_force_eV_per_A": 0.063}, "run_times": ["structure search with the learned potential PET-MAD and D3 (236 atoms): 456 s on 16 vCPUs (AMD EPYC).", "r²SCAN+rVV10 potentials and edges of a bulk crystal in our DFT code (7 atoms): 9 s on 16 vCPUs (AMD EPYC).", "HSE06 band edges of a bulk crystal in our DFT code (7 atoms): 12 s on 16 vCPUs (AMD EPYC).", "r²SCAN+rVV10 relaxation of a slab in our DFT code, 3 runs (96 to 236 atoms): 158 to 2,400 s each on 16 vCPUs (AMD EPYC).", "r²SCAN+rVV10 single point of a slab in our DFT code, 2 runs (140 to 236 atoms): 193 to 905 s each on 60 vCPUs (AMD EPYC, Intel Xeon).", "r²SCAN+rVV10 single point of a slab in our DFT code (96 atoms): 328 s on 16 vCPUs (AMD EPYC)."]}